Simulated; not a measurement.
{"formula": "GaMo4Te4S4", "space_group": "F-43m", "property": "orbital make-up of the electronic states", "method": {"name": "r²SCAN, with Löwdin's projections of the states", "program": "our DFT code", "known_error": "In our tests on 61 crystals, our DFT code and VASP agreed within 0.05 eV on a centre and 1 point on a share nine times in ten, but another choice of orbitals often changes a share by 10 to 60% of itself, and typically moves a centre by 0.1 eV, or by 0.3 for an early metal's d and 0.7 for a metal's p."}, "notes": ["Our DFT code projects the states on free atoms' orbitals, made orthogonal by Löwdin's method, and our own script averages over energy, so counts and shares are approximate.", "A shell's centre is the mean energy of the middle 80% of its filled states, over all its element's atoms, and its marks are the means around their 10% and 90% points. Its count includes its share of the bonds, so a formally empty shell has one too.", "Energies are from the valence-band top, and states are counted down to −17 eV. A shell may have gaps between its marks, so its centre is a mean and needn't be a level. Weight in a distant band can pull a mark far out, and the centre too.", "The shares of the highest filled and the lowest empty state are means over any states that are degenerate with them. Those within 0.3 eV can differ, since a flatter band nearby can outweigh that state.", "The rest of the states lies in shells that aren't named, such as most elements' outer s, or in no orbital, as between the atoms. Most metals' empty p shells aren't projected on, so their neighbours' counts and shares take in part of that weight.", "These states are calculated without spin–orbit coupling, which would split Te 5p.", "The remaining notes are on the crystal's structure and ground state.", "r²SCAN can choose the wrong magnetic order, or give one to a crystal that really has none."], "caution": "The crystal's structure or ground state is in some doubt; see the notes after the results.", "values": {"filled_shells": {"Ga 4s": {"electrons_per_atom": 1.1, "centre_eV": -7.67, "lower_mark_eV": -12.3, "upper_mark_eV": -3.3}, "Ga 4p": {"electrons_per_atom": 2.0, "centre_eV": null, "lower_mark_eV": null, "upper_mark_eV": -0.9}, "Mo 4d": {"electrons_per_atom": 5.2, "centre_eV": -2.55, "lower_mark_eV": -6.6, "upper_mark_eV": -0.2}, "Te 5s": {"electrons_per_atom": 1.7, "centre_eV": -11.3, "lower_mark_eV": -12.4, "upper_mark_eV": -7.7}, "Te 5p": {"electrons_per_atom": 4.2, "centre_eV": -2.8, "lower_mark_eV": -5.7, "upper_mark_eV": -0.9}, "S 3p": {"electrons_per_atom": 4.3, "centre_eV": -3.81, "lower_mark_eV": -5.2, "upper_mark_eV": -1.6}}, "shares_within_0.3_eV_of_the_valence_band_top_percent": {"Mo 4d": 77, "S 3p": 11, "Te 5p": 7, "Ga 4p": 2, "the rest": 4}, "shares_within_0.3_eV_of_the_conduction_band_bottom_percent": {"Mo 4d": 81, "S 3p": 10, "Te 5p": 3, "Ga 4p": 1, "the rest": 4}, "shares_of_the_highest_filled_state_percent": {"Mo 4d": 46, "Te 5p": 31, "Ga 4p": 10, "Te 5s": 4, "S 3p": 3, "the rest": 6}, "shares_of_the_lowest_empty_state_percent": {"Mo 4d": 82, "S 3p": 11, "Ga 4p": 2, "Te 5p": 2, "the rest": 4}, "other_spins_edge_below_the_valence_band_top_eV": 0.01, "other_spins_edge_above_the_conduction_band_bottom_eV": 0.83, "top_and_bottom_have_opposite_spins": true}, "structure": {"cell": {"a": 10.658}, "sites": [["Ga", "4a", 0, 0, 0], ["Mo", "16e", 0.4064, 0.4064, 0.4064], ["Te", "16e", 0.137, 0.137, 0.137], ["S", "16e", 0.6237, 0.6237, 0.6237]], "relaxed_in": "r²SCAN", "starting_structure": "a guess, made by putting other elements into another crystal's structure, and relaxing or resizing it with learned potentials"}, "ground_state": {"method": "r²SCAN", "program": "our DFT code", "energy_above_hull_meV_per_atom": 0, "magnetic_order": "ferromagnetic", "kind_of_order_is_decided_in_this_method": false}, "notes_on_the_results": {"notes": ["Part of Ga 4p lies far down, among the s bands, which pull its lower mark down to −11.4 eV, and can pull its centre too, which comes out at −5.12 eV, so neither is given as a value.", "The remaining notes are on the crystal's structure and ground state.", "The magnetic order is undecided, since no other order was obtained on this structure.", "A distortion to a lower symmetry strains the crystal by up to 0.9% and shifts atoms by up to 0.05 Å, which is averaged out in the structure that is given.", "In r²SCAN, a gap as narrow as this crystal's is often half the real one, or less."]}, "run_times": {"this_property": ["Our DFT code, r²SCAN single point with density of states (13 atoms, 6×6×6 k-mesh, 11×11×11 k-mesh for the density of states, spin-polarised): 3.0 min on 16 vCPUs (AMD EPYC)."]}}